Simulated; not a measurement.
{"property": "how strain changes a point defect's energies", "host": "zinc-blende BAs", "formula": "BAs", "defect": "As on a site of B paired with Si on a site of B", "symbol": "As_B–Si_B", "method": "Plane-wave PAW DFT, in a supercell of 256 sites with one k-point away from Γ, Gaussian smearing of 0.01 eV and no symmetry, at 0 K and without vibrations, dispersion or spin–orbit coupling. Each charge starts from its own lowest site, structure and spin, which a search of many sites, rebonded shapes and random moves had found in r²SCAN and HSE06, without strain and with an older build. HSE06 relaxed the atoms to 0.005 eV/Å without strain, and to 0.01 at each strain of the series. DD-r²SCAN and r²SCAN each moved the atoms again, without strain. Each method has its own lattice and elastic constants, and its cutoff's middle is 390 eV in HSE06, 450 eV in DD-r²SCAN and 450 eV in r²SCAN. DD-r²SCAN is a dielectric-dependent global hybrid on r²SCAN, whose 10.7% of exact exchange is the inverse of r²SCAN's optical permittivity. G₀W₀ gives only the slope of the host's gap, on r²SCAN's orbitals and lattice and among 6×6×6 k-points. Each relaxed cell was searched for lower electronic states, with an open shell's net spin held. A strained one starts from the unstrained structure and magnetic order, so another form may come lower under strain. Dipoles come from the stress less the perfect supercell's, averaged over the defect's own symmetry. Charged formation energies have Kumagai and Oba's correction, with r²SCAN's static permittivity and its slope in the strain. Their dipoles take the band edge's own slope, in place of the program's estimated offset.", "known_error": "Against measurements, and as a share of their mean size, HSE06 missed the volumes of 12 dopants in Si, Ge, GaAs and diamond by 20% on average, the pressure shifts of 16 levels in Si, Ge, GaAs and InP by 19%, and the traceless dipoles of 6 defects in Si and diamond by 26%, with every clear sign right. Most of those levels' shifts are largely the band's own. No other host was checked, and so no oxide or nitride.", "definitions": "Strain and stress are positive in tension. The conventional cell's a lies along x and its b in the plane of x and y, and tensors are listed as xx, yy, zz, yz, xz and xy. The elastic dipole is minus the formation energy's slope in the strain, with the atoms' chemical potentials fixed. The relaxation volume is that energy's slope in the pressure, where 1 Å³ is 6.24 meV/GPa. It's the crystal's change of volume at a fixed number of sites. An atom's listed neighbours are only its nearest, and may leave out bonds that are over about a tenth longer. A charged defect's values depend on where its electrons go, and have the Fermi level tied to the valence band's top unless they name the conduction band. Where a strain splits either edge, dipoles and slopes take its mean, while the series takes the highest valence state and the lowest conduction one. Under biaxial strain the crystal is a film on the named plane with a free face, and under uniaxial stress a bar along the named direction with free sides, both by linear elasticity. Slopes are for the printed orientation under each equivalent plane or direction. The series takes at each sign the one that lowers the energy most, as if the defect could turn. Each charge is oriented and turned by itself, so the difference of two charges' printed slopes needn't be a level's.", "notes": ["At the charge +1: In the search this pair lay above its separated parts at every Fermi level, so it isn't bound, and would last only while they can't move.", "By the search it can also take the charge +2 and +3, at which it wasn't strained.", "At a biaxial strain of -2% in HSE06, the charge +1 may have changed its form, as an atom moved 0.31 Å.", "At a biaxial strain of +2% in HSE06, the charge +1 may have changed its form, as an atom moved 0.32 Å.", "At a uniaxial strain of +1% in HSE06, the charge +1 may have changed its form, as an atom moved 0.31 Å."], "host_crystal": {"space_group": "F-43m", "a_b_c_Å": {"HSE06": [4.771, 4.771, 4.771], "DD-r²SCAN": [4.773, 4.773, 4.773], "r²SCAN": [4.785, 4.785, 4.785]}, "volume_per_atom_Å3": {"HSE06": 13.58, "DD-r²SCAN": 13.6, "r²SCAN": 13.69}, "bulk_modulus_GPa": {"HSE06": 146, "DD-r²SCAN": 145, "r²SCAN": 140}, "elastic_constants_in_HSE06_GPa": {"C11": 296, "C12": 71, "C44": 160}, "band_gap_eV": {"HSE06": 1.82, "DD-r²SCAN": 1.87, "r²SCAN": 1.38}, "gap_under_pressure_meV_per_GPa": {"HSE06": -6.7, "DD-r²SCAN": -6.5, "r²SCAN": -7.0, "G₀W₀": -5.5}, "dipole_to_add_per_unit_charge_for_the_conduction_band_in_HSE06_eV": [-1.0, -1.0, -1.0, 0.0, 0.0, 0.0]}, "states": [{"charge": 1, "net_spin_μB": 0, "structure_in_HSE06": {"point_group_within_0.04_Å": "m", "in_words": "One Si has 4 As at 2.21 to 2.28 Å, and lies on a site of B, which in the perfect crystal has 4 neighbours at a mean 2.07 Å. One As has 3 As at 2.38 Å and 1 As at 2.65 Å, and lies 0.16 Å from a site of B, which in the perfect crystal has 4 neighbours at a mean 2.07 Å. The host's other largest moves are As by 0.76 Å.", "nearest_atoms_Å": ["Si -1.17 -0.04 -1.17", "As 1.17 0.04 1.17", "As -0.26 1.76 -0.26", "As -2.46 1.28 -2.46", "As -2.43 -1.35 0.21", "As 0.21 -1.35 -2.43", "As 2.63 -1.39 -0.04", "As 2.61 1.28 2.61", "As -0.04 -1.39 2.63"]}, "Bader_charges_and_volumes_in_HSE06": "Si +1.94 e and 8.8 Å³; As +0.02 e and 19.5 Å³; the perfect host's As -0.20 e and 18.5 Å³; the perfect host's B +0.20 e and 8.7 Å³", "elastic_dipole_eV": {"HSE06": [27.5, 31.1, 27.5, -3.7, 0.6, -3.7], "DD-r²SCAN": [27.8, 31.4, 27.8, -3.9, 0.6, -3.9], "r²SCAN": [27.5, 31.3, 27.5, -3.0, -1.3, -3.0]}, "relaxation_volume_Å3": {"HSE06": 31.6, "DD-r²SCAN": 32.1, "r²SCAN": 32.8}, "relaxation_volume_with_the_Fermi_level_at_the_conduction_band_Å3": {"HSE06": 30.5, "DD-r²SCAN": 31.0, "r²SCAN": 31.7}, "slopes_of_the_formation_energy": {"meV_per_%_of_biaxial_strain": {"(0 0 1), (1 0 0)": {"HSE06": -455, "DD-r²SCAN": -464, "r²SCAN": -462}, "(0 1 0)": {"HSE06": -402, "DD-r²SCAN": -411, "r²SCAN": -406}}, "meV_per_%_of_strain_under_uniaxial_stress": {"[1 1 0], [0 1 1]": {"HSE06": -186, "DD-r²SCAN": -189, "r²SCAN": -196}, "[1 -1 0], [0 1 -1]": {"HSE06": -261, "DD-r²SCAN": -268, "r²SCAN": -258}, "[1 0 -1]": {"HSE06": -192, "DD-r²SCAN": -196, "r²SCAN": -213}, "[1 0 1]": {"HSE06": -203, "DD-r²SCAN": -208, "r²SCAN": -186}}}}, {"charge": 0, "net_spin_μB": 1, "structure_in_HSE06": {"point_group_within_0.04_Å": "m", "in_words": "One Si has 4 As at 2.28 to 2.37 Å and 1 As at 2.58 Å, and lies 0.23 Å from a site of B, which in the perfect crystal has 4 neighbours at a mean 2.07 Å. One As has 3 As at 2.36 to 2.40 Å, 1 Si at 2.58 Å and 1 As at 2.71 Å, and lies 0.61 Å from a site of B, which in the perfect crystal has 4 neighbours at a mean 2.07 Å. The host's other largest moves are As by 0.64 Å, As by 0.34 Å and As by 0.34 Å. The largest moments, in μB, are 0.13 on As and 0.12 on As.", "nearest_atoms_Å": ["As -0.91 0.08 0.91", "Si 0.91 -0.08 -0.91", "As -0.26 1.20 -2.39", "As 2.39 1.20 0.26", "As -0.02 -1.95 0.02", "As 0.06 1.26 2.72", "As -2.72 1.26 -0.06", "As 2.32 -1.37 -2.32", "As -2.54 -1.35 2.54"]}, "Bader_charges_and_volumes_in_HSE06": "Si +1.78 e and 8.9 Å³; As -0.06 e and 18.3 Å³", "elastic_dipole_eV": {"HSE06": [24.5, 32.9, 24.5, 0.9, 4.4, -0.9], "DD-r²SCAN": [24.6, 33.4, 24.6, 0.8, 4.4, -0.8], "r²SCAN": [24.1, 32.7, 24.1, 1.2, 4.7, -1.2]}, "relaxation_volume_Å3": {"HSE06": 30.0, "DD-r²SCAN": 30.4, "r²SCAN": 30.8}, "slopes_of_the_formation_energy": {"meV_per_%_of_biaxial_strain": {"(0 0 1), (1 0 0)": {"HSE06": -457, "DD-r²SCAN": -466, "r²SCAN": -457}, "(0 1 0)": {"HSE06": -332, "DD-r²SCAN": -338, "r²SCAN": -332}}, "meV_per_%_of_strain_under_uniaxial_stress": {"[1 1 0], [0 1 -1]": {"HSE06": -215, "DD-r²SCAN": -221, "r²SCAN": -213}, "[1 -1 0], [0 1 1]": {"HSE06": -234, "DD-r²SCAN": -238, "r²SCAN": -237}, "[1 0 -1]": {"HSE06": -118, "DD-r²SCAN": -122, "r²SCAN": -116}, "[1 0 1]": {"HSE06": -208, "DD-r²SCAN": -211, "r²SCAN": -211}}}}, {"charge": -1, "net_spin_μB": 0, "structure_in_HSE06": {"point_group_within_0.04_Å": "m", "in_words": "One Si has 5 As at 2.27 to 2.49 Å, and lies 0.28 Å from a site of B, which in the perfect crystal has 4 neighbours at a mean 2.07 Å. One As has 2 As at 2.38 Å, 1 Si at 2.49 Å, 1 As at 2.55 Å and 1 As at 2.73 Å, and lies 0.63 Å from a site of B, which in the perfect crystal has 4 neighbours at a mean 2.07 Å. The host's other largest moves are As by 0.92 Å.", "nearest_atoms_Å": ["As -0.88 0.02 -0.88", "Si 0.88 -0.02 0.88", "As -0.26 -1.27 2.39", "As 0.22 2.05 0.22", "As 2.39 -1.27 -0.26", "As -2.66 -1.29 0.01", "As 0.01 -1.29 -2.66", "As 2.31 1.30 2.31", "As -2.58 1.31 -2.58"]}, "Bader_charges_and_volumes_in_HSE06": "Si +1.70 e and 9.0 Å³; As -0.08 e and 18.7 Å³", "elastic_dipole_eV": {"HSE06": [25.0, 32.1, 25.0, -0.2, -1.1, -0.2], "DD-r²SCAN": [24.9, 32.7, 24.9, -0.2, -1.2, -0.2], "r²SCAN": [24.2, 32.1, 24.2, -0.4, -1.8, -0.4]}, "relaxation_volume_Å3": {"HSE06": 30.1, "DD-r²SCAN": 30.4, "r²SCAN": 30.6}, "relaxation_volume_with_the_Fermi_level_at_the_conduction_band_Å3": {"HSE06": 31.2, "DD-r²SCAN": 31.5, "r²SCAN": 31.8}, "slopes_of_the_formation_energy": {"meV_per_%_of_biaxial_strain": {"(0 0 1), (1 0 0)": {"HSE06": -452, "DD-r²SCAN": -461, "r²SCAN": -452}, "(0 1 0)": {"HSE06": -346, "DD-r²SCAN": -348, "r²SCAN": -337}}, "meV_per_%_of_strain_under_uniaxial_stress": {"[1 1 0], [0 1 1]": {"HSE06": -220, "DD-r²SCAN": -224, "r²SCAN": -218}, "[1 -1 0], [0 1 -1]": {"HSE06": -223, "DD-r²SCAN": -229, "r²SCAN": -226}, "[1 0 -1]": {"HSE06": -181, "DD-r²SCAN": -184, "r²SCAN": -184}, "[1 0 1]": {"HSE06": -159, "DD-r²SCAN": -159, "r²SCAN": -148}}}}], "levels": [{"transition": "(+1/0)", "above_the_valence_band_eV": {"HSE06": 1.4, "DD-r²SCAN": 1.36, "r²SCAN": 1.07}, "growth_of_its_distance_from_the_valence_band_meV_per_GPa": {"HSE06": -10, "DD-r²SCAN": -10, "r²SCAN": -13}, "growth_of_its_distance_from_the_conduction_band_meV_per_GPa": {"HSE06": 3, "DD-r²SCAN": 4, "r²SCAN": 6}}, {"transition": "(0/-1)", "above_the_valence_band_eV": {"HSE06": 1.57, "DD-r²SCAN": 1.59, "r²SCAN": 1.26}, "growth_of_its_distance_from_the_valence_band_meV_per_GPa": {"HSE06": 0, "DD-r²SCAN": 0, "r²SCAN": -1}, "growth_of_its_distance_from_the_conduction_band_meV_per_GPa": {"HSE06": -7, "DD-r²SCAN": -6, "r²SCAN": -6}}], "agreement_of_the_methods": "Each of the defect's volumes and slopes has 3 methods. Of the 26 that aren't close to zero, they agree on every sign, and their range is a median 3% of the largest size. They agree on the order of the charges' volumes.", "series_in_HSE06": {"hydrostatic_pressure": {"volume_change_%": [-1.5, 0.0, 1.5], "pressure_GPa": [2.26, 0.0, -2.11], "band_gap_eV": [1.804, 1.819, 1.834], "charge_+1": {"change_in_formation_energy_meV": [436, 0, -425], "the_same_at_the_conduction_band_meV": [421, 0, -410], "mean_distance_from_Si_to_its_4_nearest_As_Å": [2.248, 2.257, 2.266], "mean_distance_from_As_to_its_4_nearest_As_Å": [2.438, 2.449, 2.459]}, "charge_0": {"change_in_formation_energy_meV": [414, 0, -405], "mean_distance_from_Si_to_its_4_nearest_As_Å": [2.293, 2.303, 2.313], "mean_distance_from_As_to_its_3_nearest_As_Å": [2.365, 2.374, 2.383]}, "charge_-1": {"change_in_formation_energy_meV": [414, 0, -406], "mean_distance_from_Si_to_its_5_nearest_As_Å": [2.333, 2.342, 2.352], "mean_distance_from_As_to_its_3_nearest_As_Å": [2.424, 2.436, 2.447]}, "(+1/0)_above_the_valence_band_eV": [1.382, 1.404, 1.425], "(0/-1)_above_the_valence_band_eV": [1.571, 1.571, 1.57]}, "biaxial_strain_on_(0 0 1)_unless_another_is_named": {"strain_%": [-2.0, -1.0, 0.0, 1.0, 2.0], "stress_GPa": [-7.17, -3.45, 0.0, 3.2, 6.18], "volume_change_per_unit_strain": 1.52, "band_gap_eV": [1.547, 1.685, 1.819, 1.603, 1.396], "rise_of_the_valence_top_beyond_its_mean_slope_meV": [111, 53, 0, 99, 195], "what_spin–orbit_coupling_would_add_to_that_rise_meV": [-2, -1, 0, -33, -47], "charge_+1": {"plane": ["(0 1 0)", "(0 1 0)", null, "(0 0 1)", "(0 0 1)"], "change_in_formation_energy_meV": [868, 449, 0, -362, -765], "the_same_at_the_conduction_band_meV": [596, 314, 0, -578, -1188], "mean_distance_from_Si_to_its_4_nearest_As_Å": [2.262, 2.251, 2.257, 2.269, 2.293], "mean_distance_from_As_to_its_4_nearest_As_Å": [2.393, 2.436, 2.449, 2.456, 2.437]}, "charge_0": {"plane": ["(0 1 0)", "(0 1 0)", null, "(0 0 1)", "(0 0 1)"], "change_in_formation_energy_meV": [630, 323, 0, -468, -955], "mean_distance_from_Si_to_its_4_nearest_As_Å": [2.287, 2.295, 2.303, 2.314, 2.325], "mean_distance_from_As_to_its_3_nearest_As_Å": [2.358, 2.365, 2.374, 2.383, 2.39]}, "charge_-1": {"plane": ["(0 1 0)", "(0 1 0)", null, "(0 0 1)", "(0 0 1)"], "change_in_formation_energy_meV": [530, 280, 0, -565, -1157], "mean_distance_from_Si_to_its_5_nearest_As_Å": [2.324, 2.332, 2.342, 2.352, 2.363], "mean_distance_from_As_to_its_3_nearest_As_Å": [2.399, 2.418, 2.436, 2.443, 2.444]}, "(+1/0)_above_the_valence_band_eV": [1.166, 1.279, 1.404, 1.298, 1.215], "(0/-1)_above_the_valence_band_eV": [1.471, 1.528, 1.571, 1.473, 1.369]}, "uniaxial_stress_along_[1 1 0]_unless_another_is_named": {"strain_%": [-1.0, 0.0, 1.0], "stress_GPa": [-3.36, 0.0, 3.17], "volume_change_per_unit_strain": 0.75, "band_gap_eV": [1.709, 1.819, 1.705], "rise_of_the_valence_top_beyond_its_mean_slope_meV": [70, 0, 48], "what_spin–orbit_coupling_would_add_to_that_rise_meV": [-26, 0, -14], "charge_+1": {"direction": ["[1 1 0]", null, "[1 -1 0]"], "change_in_formation_energy_meV": [249, 0, -244], "the_same_at_the_conduction_band_meV": [139, 0, -359], "mean_distance_from_Si_to_its_4_nearest_As_Å": [2.252, 2.257, 2.279], "mean_distance_from_As_to_its_4_nearest_As_Å": [2.442, 2.449, 2.424]}, "charge_0": {"direction": ["[1 0 -1]", null, "[1 -1 0]"], "change_in_formation_energy_meV": [111, 0, -254], "mean_distance_from_Si_to_its_4_nearest_As_Å": [2.299, 2.303, 2.305], "mean_distance_from_As_to_its_3_nearest_As_Å": [2.377, 2.374, 2.387]}, "charge_-1": {"direction": ["[1 0 1]", null, "[1 -1 0]"], "change_in_formation_energy_meV": [77, 0, -288], "mean_distance_from_Si_to_its_5_nearest_As_Å": [2.338, 2.342, 2.347], "mean_distance_from_As_to_its_3_nearest_As_Å": [2.426, 2.436, 2.436]}, "(+1/0)_above_the_valence_band_eV": [1.266, 1.404, 1.394], "(0/-1)_above_the_valence_band_eV": [1.537, 1.571, 1.537]}}, "run_times": ["HSE06 relaxation and search for lower states of the perfect supercell, in the DFT code (256 atoms): 41 s on one H200.", "HSE06 relaxation and search for lower states, in the DFT code, 3 runs (256 atoms): 49 to 65 s each on one H100.", "HSE06 relaxations and searches for lower states under strain of the perfect supercell, in the DFT code, 4 runs (256 atoms): 72 to 138 s each on one H200.", "HSE06 relaxations and searches for lower states under strain of the perfect supercell, in the DFT code, 3 runs (256 atoms): 84 to 144 s each on one H100.", "HSE06 relaxations and searches for lower states under strain, in the DFT code, 3 runs (256 atoms): 364 to 415 s each on one H100.", "DD-r²SCAN relaxation and search for lower states of the perfect supercell, in the DFT code (256 atoms): 54 s on one H200.", "DD-r²SCAN relaxation and search for lower states, in the DFT code, 3 runs (256 atoms): 78 to 94 s each on one H100.", "r²SCAN relaxation and search for lower states of the perfect supercell, in the DFT code (256 atoms): 276 s on 16 vCPUs (AMD EPYC).", "r²SCAN relaxation and search for lower states, in the DFT code, 3 runs (256 atoms): 296 to 947 s each on 16 vCPUs (AMD EPYC, AMD EPYC 9755)."]}